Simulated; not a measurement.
{"formula": "Zr4Rh3Pt", "space_group": "Pm", "property": "plasma frequency and Fermi velocity", "method": {"name": "r²SCAN", "program": "The DFT code and BoltzTraP2 26.3.1", "known_error": "In our tests on 28 metals, its plasma frequencies missed the measured ones by 13% in the median and were mostly too high, most of all in the magnets Fe and FeSn, at 1.7 and 2.6 times the measured."}, "notes": ["BoltzTraP2 interpolated the bands from 2793 irreducible k-points. The sums over the Fermi surface are at 300 K, without spin–orbit coupling. The plasma frequency is Drude's, unscreened. All electrons are taken to have one mean free path λ, which isn't calculated. Correlations that make electrons heavier are left out."], "values": {"plasma_frequency_eV": 3.1, "rms_fermi_velocity_1e5_m_per_s": 2.95, "resistivity_times_mean_free_path_1e-16_ohm_m2": 16.5, "lowest_plasma_frequency_eV": 2.87, "highest_plasma_frequency_eV": 3.3, "resistivity_times_mean_free_path_along_best_axis_1e-16_ohm_m2": 15.1, "resistivity_times_mean_free_path_along_worst_axis_1e-16_ohm_m2": 19.2}, "structure": {"cell": {"a": 5.359, "b": 4.429, "c": 6.182, "beta": 89.62}, "sites": [["Zr", "1a", 0, 0, 0], ["Zr", "1a", 0.2161, 0, 0.4927], ["Zr", "1b", 0.4954, 0.5, 0.8479], ["Zr", "1b", 0.7157, 0.5, 0.3444], ["Rh", "1a", 0.5303, 0, 0.1229], ["Rh", "1a", 0.68, 0, 0.6251], ["Rh", "1b", 0.1931, 0.5, 0.2177], ["Pt", "1b", 0.0127, 0.5, 0.7156]], "relaxed_in": "r²SCAN", "starting_structure": "a guess, made by putting other elements into another crystal's structure, and relaxing or resizing it with learned potentials"}, "ground_state": {"method": "r²SCAN", "program": "dft", "energy_above_hull_meV_per_atom": 10, "magnetic_order": "none"}, "notes_on_the_results": {"notes": ["The plasma frequency is 3.30 eV at 12° from a, 3.12 at 12° from the normal to the ab plane and 2.87 along b, with a root mean square of 3.10. On their own k-mesh, these sums have 0.77 states per eV and atom at the Fermi level.", "The resistivity times λ is 15.1 × 10⁻¹⁶ Ω m² at 12° from c, 15.9 at 12° from the normal to the bc plane and 19.2 along b, with a harmonic mean of 16.5."]}, "run_times": {"this_property": ["r²SCAN single point with band energies, 9 runs (8 atoms, 300 k-points): from 12 s (bands at 147 k-points) to 35 s (bands at 931 k-points) on 16 vCPUs (AMD EPYC), summing to 3.5 min.", "BoltzTraP2, band interpolation and Boltzmann transport, 4 runs (8 atoms, 7 bands): from 5 s (147 irreducible k-points) to 59 s (2,793 irreducible k-points) on 4 vCPUs (AMD EPYC), summing to 77 s.", "Together these used 61 vCPU-minutes."]}}